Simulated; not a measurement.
{"title": "Ru dissolved in ordered Ti₂CN", "series": ["Guests in ordered Ti₂CN, between the sites", "Guests in ordered Ti₂CN, on the C site", "Guests in ordered Ti₂CN, on the N site", "Guests in ordered Ti₂CN, on the Ti site", "Ru in conducting nitrides, between the sites", "Ru in conducting nitrides, on a metal's site", "Ru in conducting nitrides, on a non-metal's site"], "method": "Plane-wave PAW DFT in our DFT code, in a neutral periodic cell of the ideal crystal, of fixed size, at 0 K, with no zero-point energy or spin–orbit coupling. The learned potential PET-OMat-S 1.0 proposed starting structures, and gives none of the values. r²SCAN relaxed them with quicker settings: a 2×2×2 k-mesh, a smearing of 0.2 eV, coarser grids, larger cores for a host's late metals, and plane waves that fade out around 390 eV. r²SCAN's energies are single points at those structures, on a 6×6×6 mesh (interpolated from a coarser one) with that cutoff at 510 eV and a search for lower electronic and magnetic states, and are extrapolated from a smearing of 0.1 eV to none. PBEsol, RPBE and optB86b-vdW gave single points on the coarse mesh, with spin only where r²SCAN has moments and with those structures stretched to each one's own lattice, and take r²SCAN's correction for the mesh.", "definitions": "A solution energy is that of putting one guest atom in the crystal, and is positive where that costs energy. The guest comes from hexagonal close-packed Ru. A removed host atom joins its own pure element (hexagonal close-packed Ti; diamond; N₂ gas), so energies for different sites aren't for one equilibrium. A relaxation volume is by how much the defect would swell the crystal at a fixed shape (which the bulk modulus also assumes), from the cell's pressure. The strain energy is roughly what that swelling would take off the solution energy, and hasn't been taken off.", "known_errors": "These solution energies haven't been checked against measurements. In tests, a final mesh 1.6 times as dense moved 9 solution energies by 0.03 eV on average (0.9% of their size, and 0.06 eV at most). Cells of twice the size moved 15 solution energies by 0.05 eV on average (1.4% of their size, and 0.19 eV at most). VASP in our DFT code's place moved 9 solution energies by 0.01 eV on average (0.3% of their size, and 0.03 eV at most).", "host": {"name": "ordered Ti₂CN", "structure": "rock salt with C and N in the γ-LiFeO₂ order, as a model of the random alloy", "space_group": "I4_1/amd (141)", "r²SCAN lattice constants, Å": [4.272, 4.272, 8.582], "r²SCAN bulk modulus, GPa": 280, "supercell": "128 sites, at least 12.08 Å from their images", "formation energy, eV per atom": {"r²SCAN": -1.54, "PBEsol": -1.47, "RPBE": -1.24, "optB86b-vdW": -1.49}, "r²SCAN mean Bader charges, e": {"Ti": 1.83, "C": -1.9, "N": -1.76}}, "sites": {"on the Ti site": {"solution energy, eV": {"against pure Ti": {"r²SCAN": 4.15, "PBEsol": 4.11, "RPBE": 3.92, "optB86b-vdW": 4.1}}, "agreement": "r²SCAN, PBEsol, RPBE and optB86b-vdW put it from 3.92 to 4.15 eV, a spread of 6% of r²SCAN's value.", "in r²SCAN": {"guest's nearest atoms' distances, Å": {"C": [2.07, 2.16, 2.16], "N": [2.17, 2.17, 2.28]}, "guest's Bader charge, e": 0.85, "guest's Bader volume, Å³": 12.2, "guest's moment, μB": 0.0, "relaxation volume, Å³": 0.0, "those distances in the perfect crystal, Å": {"C": [2.12, 2.14, 2.14], "N": [2.14, 2.14, 2.17]}, "guest's distance from the site, Å": 0.1, "largest move of a host atom, Å": 0.05, "strain energy of the fixed cell, eV": 0.0, "atoms around the guest (x y z from it, Å)": "C 0.00 0.00 2.07; C 0.00 -2.16 -0.13; C 0.00 2.16 -0.13; N -2.17 0.00 -0.12; N 2.17 0.00 -0.12; N 0.00 0.00 -2.28; Ti 0.00 -2.14 1.98; Ti 0.00 2.14 1.98; Ti -2.14 0.00 2.03; Ti 2.14 0.00 2.03; Ti -2.13 -2.11 -0.15; Ti -2.13 2.11 -0.15; Ti 2.13 -2.11 -0.15; Ti 2.13 2.11 -0.15; Ti 0.00 -2.12 -2.25; Ti 0.00 2.12 -2.25; Ti -2.13 0.00 -2.30; Ti 2.13 0.00 -2.30"}}, "on the C site": {"solution energy, eV": {"against pure C": {"r²SCAN": 6.67, "PBEsol": 6.52, "RPBE": 6.26, "optB86b-vdW": 6.42}}, "agreement": "r²SCAN, PBEsol, RPBE and optB86b-vdW put it from 6.26 to 6.67 eV, a spread of 6% of r²SCAN's value.", "in r²SCAN": {"guest's nearest atoms' distances, Å": {"Ti": [2.3, 2.3, 2.31, 2.31, 2.33, 2.33]}, "guest's Bader charge, e": -1.21, "guest's Bader volume, Å³": 17.2, "guest's moment, μB": 0.0, "relaxation volume, Å³": 12.9, "those distances in the perfect crystal, Å": {"Ti": [2.12, 2.12, 2.14, 2.14, 2.14, 2.14]}, "guest's distance from the site, Å": 0.0, "largest move of a host atom, Å": 0.21, "strain energy of the fixed cell, eV": 0.12, "atoms around the guest (x y z from it, Å)": "Ti 0.00 -2.30 0.00; Ti 0.00 2.30 0.00; Ti -2.31 0.00 -0.01; Ti 2.31 0.00 -0.01; Ti 0.00 0.00 2.33; Ti 0.00 0.00 -2.33; C 0.00 -2.15 2.16; C 0.00 2.16 2.16; C -2.15 0.00 -2.17; N -2.16 -2.16 0.00; C 2.16 0.00 -2.17; N -2.16 2.16 0.00; N 2.16 -2.16 0.00; N 2.16 2.16 0.00; N -2.16 0.00 2.17; N 0.00 -2.16 -2.17; N 0.00 2.16 -2.17; N 2.16 0.00 2.17"}}, "on the N site": {"solution energy, eV": {"against pure N": {"r²SCAN": 8.37, "PBEsol": 8.4, "RPBE": 7.33, "optB86b-vdW": 8.31}}, "agreement": "r²SCAN, PBEsol, RPBE and optB86b-vdW put it from 7.33 to 8.40 eV, a spread of 13% of r²SCAN's value.", "in r²SCAN": {"guest's nearest atoms' distances, Å": {"Ti": [2.16, 2.2, 2.22, 2.69, 2.69, 2.78], "C": [2.35, 2.36], "N": [2.56]}, "guest's Bader charge, e": -0.94, "guest's Bader volume, Å³": 16.9, "guest's moment, μB": 0.0, "relaxation volume, Å³": 15.8, "those distances in the perfect crystal, Å": {"Ti": [2.14, 2.14, 2.14, 2.14, 2.17, 2.17]}, "guest's distance from the site, Å": 0.77, "largest move of a host atom, Å": 0.47, "strain energy of the fixed cell, eV": 0.17, "atoms around the guest (x y z from it, Å)": "Ti -1.99 0.56 -0.62; Ti 0.65 0.55 2.02; Ti 0.65 -2.05 -0.52; C -1.57 0.43 1.69; C -1.58 -1.70 -0.44; N 0.56 -1.77 1.77; Ti 0.53 0.40 -2.61; Ti 0.52 2.61 -0.43; Ti 2.72 0.40 -0.39; Ti -1.57 -1.70 1.68; C -1.66 2.59 -0.44; N -1.67 0.42 -2.62; C 0.54 -1.78 -2.59; N 0.54 2.58 1.79; C 2.69 -1.77 -0.42; C 2.69 0.41 1.77; Ti -1.63 2.53 1.70; Ti -1.61 -1.74 -2.53"}}, "added, as an interstitial": {"solution energy, eV": {"r²SCAN": 8.89, "PBEsol": 8.9, "RPBE": 8.35, "optB86b-vdW": 8.81}, "agreement": "r²SCAN, PBEsol, RPBE and optB86b-vdW put it from 8.35 to 8.90 eV, a spread of 6% of r²SCAN's value.", "in r²SCAN": {"form": "The guest lies off the sites, 1.07 Å from the nearest. Empty or shared site: Ti (1.1 Å from the guest). An atom of Ti (2.0 Å from the guest) lies off the sites, 1.89 Å from an atom of N.", "guest's nearest atoms' distances, Å": {"C": [1.92, 2.0], "N": [1.92], "Ti": [2.03, 2.38, 2.46]}, "guest's Bader charge, e": 0.1, "guest's Bader volume, Å³": 12.6, "guest's moment, μB": 0.0, "relaxation volume, Å³": 24.2, "atoms around the guest (x y z from it, Å)": "C 0.47 0.73 -1.71; N 0.51 -1.70 0.74; C -1.75 0.72 0.66; Ti 0.85 1.34 1.27; Ti 0.55 -1.57 -1.70; Ti -1.80 -1.52 0.74; Ti -1.75 0.78 -1.60; N -1.68 -1.47 -1.54; C 2.71 0.78 0.73; Ti 2.59 -1.42 0.70; Ti 2.59 0.72 -1.44; N 0.49 0.72 3.02; N 0.49 3.09 0.66; Ti 0.47 -1.44 2.84; Ti 0.48 2.85 -1.51; N 2.61 -1.44 -1.50; Ti -1.69 0.72 2.80; Ti -1.68 2.87 0.69", "strain energy of the fixed cell, eV": 0.41}}}, "run_times": ["r²SCAN relaxation of the perfect supercell, in our DFT code (128 atoms): 63 s on 16 vCPUs (AMD EPYC).", "r²SCAN single points at the full cutoff, on the fine mesh with a search for lower electronic states, and on the coarse mesh, in our DFT code, 7 runs (128 to 129 atoms): 909 to 2,554 s each on 16 vCPUs (AMD EPYC).", "single points in PBEsol, RPBE, optB86b-vdW, in our DFT code, 5 runs (128 to 129 atoms): 143 to 1,113 s each on 8 vCPUs (AMD EPYC).", "relaxations of a reference crystal or molecule in each functional, in our DFT code, 10 runs (2 to 8 atoms): 5 to 119 s each on 8 vCPUs (AMD EPYC).", "a search for single sites' forms with the learned potential PET-OMat-S 1.0, which only proposes structures, 3 runs (128 atoms): 45 to 82 s each on 4 vCPUs (AMD EPYC, Intel Xeon).", "r²SCAN relaxations of one site, in our DFT code, 3 runs (128 atoms): 230 to 465 s each on 8 vCPUs (AMD EPYC).", "a search for forms and paths with the learned potential PET-OMat-S 1.0, which only proposes structures (129 atoms): 1,003 s on 8 vCPUs (AMD EPYC).", "a stretch of the search for the lowest path, which is many r²SCAN relaxations and elastic bands, in our DFT code, 4 runs (129 atoms): 275 to 3,305 s each on 16 vCPUs (AMD EPYC).", "r²SCAN single points at the full cutoff, on the fine mesh with a search for lower electronic states, and on the coarse mesh, in our DFT code, 2 runs (129 atoms): 615 to 774 s each on 32 vCPUs (AMD EPYC).", "single points in HSE06, in our DFT code (129 atoms): 59 s on one H200."]}